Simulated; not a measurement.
{"formula": "Sr6MnN5", "space_group": "P6_3/mcm", "property": "altermagnetism and spin splitting", "method": {"name": "r²SCAN", "program": "dft", "known_error": "Its classing of a given order agreed with a second analysis for all 137 antiferromagnets in our tests, so it is as sure as the calculated order and structure."}, "notes": ["The remaining notes are on the crystal's structure and ground state.", "r²SCAN can choose the wrong magnetic order, or give one to a crystal that really has none."], "caution": "The crystal's structure or ground state is in some doubt; see the notes after the results.", "structure": {"cell": {"a": 6.593, "c": 13.14}, "sites": [["Sr", "12k", 0.3943, 0, 0.1202], ["Mn", "2a", 0, 0, 0.25], ["N", "4d", "1/3", "2/3", 0], ["N", "6g", 0.7293, 0, 0.25]], "relaxed_in": "r²SCAN", "starting_structure": "a guess, made by putting other elements into another crystal's structure, and relaxing or resizing it with learned potentials"}, "values": {"is_altermagnet": false, "largest_spin_moment_within_a_sphere_μB": 1.72}, "ground_state": {"method": "r²SCAN", "program": "dft", "energy_above_hull_meV_per_atom": 11, "magnetic_order": "antiferromagnetic"}, "notes_on_the_results": {"notes": ["In the calculated order, spins are opposed in all of the Mn–Mn pairs at 6.57 Å and in 2/3 at 6.59 Å. The real crystal's pattern can be another.", "It isn't an altermagnet, since a translation takes one spin's atoms to the other's, which makes the two spins' bands the same at every k-point. None of the orders that were searched is one.", "The remaining notes are on the crystal's structure and ground state.", "Without a U, the gap in r²SCAN of a compound with moments on an open d shell can be several times too narrow."]}}